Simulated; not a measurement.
{"title": "Diffusion of Re through TiSi₂, as an interstitial", "series": ["Guests in TiSi₂, between the sites", "Re in silicides, between the sites"], "method": "Plane-wave PAW DFT in our DFT code, in a neutral periodic cell of the ideal crystal, of fixed size, at 0 K, with no zero-point energy or spin–orbit coupling. The learned potential PET-OMat-S 1.0 proposed starting structures, and gives none of the values. r²SCAN relaxed them with quicker settings: a 2×2×2 k-mesh, a smearing of 0.2 eV, coarser grids, larger cores for a host's late metals, and plane waves that fade out around 390 eV. r²SCAN's energies are single points at those structures, on a 6×6×5 mesh (interpolated from a coarser one) with that cutoff at 450 eV and a search for lower electronic and magnetic states, and are extrapolated from a smearing of 0.1 eV to none. PBEsol, RPBE and optB86b-vdW gave single points on the coarse mesh, with spin only where r²SCAN has moments and with those structures stretched to each one's own lattice, and take r²SCAN's correction for the mesh.", "search": "The potential found 21 forms and tried 73 paths between them. r²SCAN then made 24 relaxations, screened the saddles that could matter by single points, and made 19 climbing-image elastic bands, from bent starts. No saddle's vibrations were calculated. The search lets the guest push out a host atom that stays near, but adds no other defect to the ideal crystal. This is diffusion through the perfect lattice, while in a real film grain boundaries are often much faster.", "definitions": "The migration barrier is the highest saddle of the lowest path found on which the guest can travel without end, over the defect's lowest form. The highest saddle over the guest's own element is the solution energy plus the barrier. The guest comes from hexagonal close-packed Re. A relaxation volume is by how much the defect would swell the crystal at a fixed shape (which the bulk modulus also assumes), and directions are on the conventional cell's three axes.", "known_errors": "Interstitials' barriers in compounds haven't been checked against measurements. In tests, a final mesh 1.6 times as dense moved 9 barriers by 0.01 eV on average (0.4% of their size, and 0.03 eV at most), and 21 vacancies' formation energies by 0.03 eV on average (1.4% of their size, and 0.13 eV at most). Cells of twice the size moved 14 barriers by 0.09 eV on average (3.0% of their size, and 0.39 eV at most), and 12 vacancies' formation energies by 0.07 eV on average (2.3% of their size, and 0.29 eV at most). VASP in our DFT code's place moved 7 barriers by 0.01 eV on average (0.3% of their size, and 0.02 eV at most), and 4 vacancies' formation energies by 0.01 eV on average (0.3% of their size, and 0.02 eV at most). The search can miss a lower path or form. Of 53 routes that a test searched again, twice as hard and with other potentials, 4 ended with a saddle or a resting form over 0.1 eV lower, and 2 with one that much higher, by up to 23% of the barrier. ", "host": {"name": "TiSi₂", "structure": "the C54 phase", "space_group": "Fddd (70)", "r²SCAN lattice constants, Å": [4.779, 8.227, 8.523], "r²SCAN bulk modulus, GPa": 151, "supercell": "96 sites, at least 11.85 Å from their images", "formation energy, eV per atom": {"r²SCAN": -0.53, "PBEsol": -0.67, "RPBE": -0.52, "optB86b-vdW": -0.55}, "r²SCAN mean Bader charges, e": {"Ti": 1.25, "Si": -0.62}, "r²SCAN chemical potentials, in eV from the pure elements'": {"Ti-rich": {"Ti": 0.0, "Si": -0.79}, "Si-rich": {"Ti": -1.59, "Si": 0.0}}}, "values": {"migration barrier, eV": {"r²SCAN": 1.0, "PBEsol": 1.05, "RPBE": 0.83, "optB86b-vdW": 0.9}, "solution energy, eV": {"r²SCAN": 2.75, "PBEsol": 3.1, "RPBE": 2.86, "optB86b-vdW": 2.9}, "highest saddle over the guest's own element, eV": {"r²SCAN": 3.75, "PBEsol": 4.16, "RPBE": 3.7, "optB86b-vdW": 3.8}, "directions": "That barrier is for travel along [1 -1 0] or any equivalent.", "migration barrier in all three dimensions, eV": {"r²SCAN": 1.08, "PBEsol": 1.08, "RPBE": 0.89, "optB86b-vdW": 0.96}, "with the guest never resting on a host atom's site": {"lowest such form over the lowest of all, eV": {"r²SCAN": 0.23, "PBEsol": 0.24, "RPBE": 0.2, "optB86b-vdW": 0.21}, "migration barrier from that form, eV": {"r²SCAN": 0.77, "PBEsol": 0.83, "RPBE": 0.63, "optB86b-vdW": 0.69}}, "agreement": "r²SCAN, PBEsol, RPBE and optB86b-vdW put the migration barrier from 0.83 to 1.05 eV, a spread of 22% of r²SCAN's value."}, "rates": {"about": "Each is log₁₀ of a rate in s⁻¹, as ν exp(−E/kT) with that functional's energy. ν is 2.6 THz, the frequency in a sine-shaped well of the limiting hop's r²SCAN height, length and mass. That leaves out the entropy and the number of equivalent hops, which can add two or more decades, and an error of 0.1 eV is 0.75 decades at 400 °C.", "one interstitial's passages over the highest saddle": {"100 °C": {"r²SCAN": -1.1, "PBEsol": -1.8, "RPBE": 1.1, "optB86b-vdW": 0.2}, "400 °C": {"r²SCAN": 4.9, "PBEsol": 4.5, "RPBE": 6.2, "optB86b-vdW": 5.6}, "800 °C": {"r²SCAN": 7.7, "PBEsol": 7.5, "RPBE": 8.5, "optB86b-vdW": 8.2}}}, "the lowest form, in r²SCAN": {"form": "The guest is on a site of Ti, 0.28 Å from its centre. Empty or shared sites: Si (2.8 Å from the guest), Si (3.0 Å from the guest). An atom of Ti (2.5 Å from the guest) lies off the sites, 2.4 Å from an atom of Si. An atom of Si (3.1 Å from the guest) lies off the sites, 2.25 Å from an atom of Si. An atom of Si (4.0 Å from the guest) lies off the sites, 2.27 Å from an atom of Si.", "guest's nearest atoms' distances, Å": {"Si": [2.45, 2.51, 2.53, 2.64, 2.64, 2.65, 2.83, 2.89, 3.06], "Ti": [2.53, 2.98]}, "guest's Bader charge, e": -0.76, "guest's Bader volume, Å³": 18.7, "guest's moment, μB": 0.0, "relaxation volume, Å³": 19.5, "atoms around the guest (x y z from it, Å)": "Si -1.05 -0.90 2.03; Si 1.40 0.60 2.00; Si -1.22 0.81 -2.07; Ti 1.90 -1.14 -1.22; Si -2.34 1.23 -0.01; Si 0.18 2.63 -0.10; Si -2.22 -1.44 -0.13; Si 2.56 1.20 -0.10; Si 0.17 -2.88 -0.13; Ti -1.02 1.93 2.03; Si 0.50 -0.35 -3.00; Ti 1.36 1.93 -2.25; Ti 1.40 -2.18 1.98; Ti -1.02 -2.21 -2.28"}, "the highest saddle, in r²SCAN": {"on a hop in which": "the guest moves 1.62 Å, an atom of Si moves 1.42 Å and an atom of Si moves 1.0 Å", "guest's nearest atoms' distances, Å": {"Si": [2.3, 2.3, 2.34, 2.34], "Ti": [2.58, 2.58, 2.7, 2.78, 2.78]}, "guest's Bader charge, e": -1.73, "guest's Bader volume, Å³": 20.8, "guest's moment, μB": 0.0, "relaxation volume, Å³": 28.9, "atoms around the guest (x y z from it, Å)": "Si -2.00 0.31 1.09; Si 2.00 -0.31 1.09; Si 0.05 1.58 -1.72; Si -0.05 -1.58 -1.72; Ti 1.26 2.19 0.54; Ti -1.26 -2.19 0.54; Ti 0.00 0.00 2.70; Ti -2.32 0.03 -1.52; Ti 2.33 -0.03 -1.52"}, "path": {"about": "Energies here are r²SCAN's with the quicker settings, over form A, which is the lowest with the final ones. These hops can be repeated without end, and each round advances the guest by 2.38 Å along [1 -1 0] on average.", "forms": {"A": {"energy, eV": 0.0, "form": "The guest is on a site of Ti, 0.28 Å from its centre. Empty or shared sites: Si (2.8 Å from the guest), Si (3.0 Å from the guest). An atom of Ti (2.5 Å from the guest) lies off the sites, 2.4 Å from an atom of Si. An atom of Si (3.1 Å from the guest) lies off the sites, 2.25 Å from an atom of Si. An atom of Si (4.0 Å from the guest) lies off the sites, 2.27 Å from an atom of Si."}, "B": {"energy, eV": 0.26, "form": "The guest lies off the sites, 1.26 Å from the nearest. Empty or shared sites: Si (1.3 Å from the guest), Si (1.3 Å from the guest). An atom of Si (2.3 Å from the guest) lies off the sites, 2.26 Å from an atom of Si. An atom of Si (2.3 Å from the guest) lies off the sites, 2.26 Å from an atom of Si."}, "C": {"energy, eV": 0.96, "form": "The guest lies off the sites, 1.16 Å from the nearest. Empty or shared site: Si (1.2 Å from the guest). An atom of Si (2.3 Å from the guest) lies off the sites, 2.23 Å from an atom of Si."}}, "hops": [{"from": "B", "to": "C", "in which": "the guest moves 1.62 Å, an atom of Si moves 1.42 Å and an atom of Si moves 1.0 Å", "top, eV": 1.05}, {"from": "C", "to": "B", "in which": "the guest moves 1.02 Å and an atom of Si moves 0.85 Å", "top, eV": 0.98}]}, "run_times": ["r²SCAN relaxation of the perfect supercell, in our DFT code (96 atoms): 31 s on 16 vCPUs (AMD EPYC).", "r²SCAN single points at the full cutoff, on the fine mesh with a search for lower electronic states, and on the coarse mesh, in our DFT code, 6 runs (96 to 97 atoms): 315 to 810 s each on 16 vCPUs (AMD EPYC, Intel Xeon).", "single points in PBEsol, RPBE, optB86b-vdW, in our DFT code, 2 runs (96 to 97 atoms): 58 to 413 s each on 8 vCPUs (AMD EPYC, AMD EPYC 9755).", "relaxations of a reference crystal or molecule in each functional, in our DFT code, 8 runs (2 to 8 atoms): 6 to 98 s each on 8 vCPUs (AMD EPYC).", "a search for forms and paths with the learned potential PET-OMat-S 1.0, which only proposes structures, 2 runs (97 atoms): 968 to 1,703 s each on 8 vCPUs (AMD EPYC).", "a stretch of the search for the lowest path, which is many r²SCAN relaxations and elastic bands, in our DFT code, 5 runs (97 atoms): 721 to 3,969 s each on 16 vCPUs (Intel Xeon)."]}